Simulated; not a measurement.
{"title": "A molecule breaks one of a surface atom's bonds (the etchant: COF₂; the proton's relay: none; the surface: amorphous Si₃N₄ with 4.3 F and 4.3 NH per nm²; the site: 2; the bond: to *N (a back bond); the atom's end groups: F₃; the atom's bonds to the solid: 1; the earlier steps: 2 × HF)", "sort": "a molecule breaks one of a surface atom's bonds", "series": [{"series": "A molecule breaks one of a surface atom's bonds (the proton's relay: none; the surface: amorphous Si₃N₄ with 4.3 F and 4.3 NH per nm²; the site: 2; the bond: to *N (a back bond); the atom's end groups: F₃; the atom's bonds to the solid: 1; the earlier steps: 2 × HF)", "what_changes": "the etchant", "here": "COF₂"}, {"series": "A molecule breaks one of a surface atom's bonds (the etchant: COF₂; the proton's relay: none; the atom's end groups: F₃; the atom's bonds to the solid: 1; the earlier steps: 2 × HF; the kind of bond: one to the solid)", "what_changes": "the surface and its site", "here": "amorphous Si₃N₄ with 4.3 F and 4.3 NH per nm²; site 2; (*N)SiF₃; bond to *N (a back bond)"}, {"series": "A molecule breaks one of a surface atom's bonds (the etchant: COF₂; the proton's relay: none; the surface: amorphous Si₃N₄ with 4.3 F and 4.3 NH per nm²; the site: 2; the atom's end groups at first: F; the kind of bond: one to the solid; the earlier steps' gas: HF)", "what_changes": "the number of earlier steps on that atom", "here": "2, (*N)SiF₃, bond to *N (a back bond)"}], "method": "The structures were to be converged with r²SCAN+rVV10 on a slab, in VASP 6.6.1, after any search for them with a learned potential.", "no_result": "The potential found no product of an earlier step that holds together. ", "run_times": ["search for the lowest product with the learned potential PET-MAD and D3(BJ), 2 runs (97 atoms): 354 to 442 s each on 16 vCPUs (AMD EPYC, Intel Xeon)."]}